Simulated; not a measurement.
{"series": "Local modes of Al_Ga–N_i in wurtzite GaN, by charge", "what_changes": "the charge", "about": "These values are gathered from the members' own records, and the series may have further members that aren't given here. A pair of members is compared in the methods that have both. The methods disagree on it if two put it in opposite orders, each by more than any stated margin, and it's otherwise too close to tell if one is within that margin. Signs are counted likewise. A percentage is null where the mean size is within the margin. Agreement between methods doesn't show that they're right.", "quantities": [{"quantity": "the harmonic wavenumber of the highest local vibrational mode of the defect's light atoms and their neighbours, in cm⁻¹", "methods_and_checks": ["Plane-wave PAW DFT in VASP, by finite displacements, in cells of 64 to 224 sites. Each method relaxes the defect itself, on one fixed lattice. A mode counts as local only outside the host's phonon bands, so a defect with none may still vibrate faster than one whose mode lies in a gap between them. Another method's value is for the mode that is highest in r²SCAN, though it may not be that method's own highest. It's r²SCAN's value times their ratio, which may be from a smaller cell or fewer k-points. A small v is a vacancy. For modes of heavier atoms, r²SCAN passed a check against 45 measured lines in semiconductors, with none in an oxide. It found no mode for one. Its harmonic values of the rest were 2.0% off on average and 9% at worst, and its changes between defects in one host were 8% off, with the right sign in 269 of the 270 that were over 3%. HSE06 was about 2% off, and PBEsol and RPBE 3 to 4% too low."], "members": [{"member": "-1", "note": "In r²SCAN it lies 44% above the host's phonon bands. The light atom with the largest share is N (69%), which is nearest to N at 1.49 Å and Ga at 1.81 Å.", "r²SCAN": 1071.0, "HSE06": 1117.0, "PBEsol": 1064.0, "RPBE": 1056.0}, {"member": "0", "note": "In r²SCAN it lies 67% above the host's phonon bands. The light atom with the largest share is N (55%), which is nearest to N at 1.37 Å and Al at 1.85 Å.", "r²SCAN": 1242.0, "HSE06": 1312.0, "PBEsol": 1232.0, "RPBE": 1207.0}, {"member": "+1", "note": "In r²SCAN it lies 103% above the host's phonon bands. The light atom with the largest share is N (51%), which is nearest to N at 1.27 Å and Al at 1.89 Å.", "r²SCAN": 1504.0, "HSE06": 1578.0, "PBEsol": 1488.0, "RPBE": 1479.0}, {"member": "+2", "note": "In r²SCAN it lies 154% above the host's phonon bands. The light atom with the largest share is N (52%), which is nearest to N at 1.18 Å and Al at 1.90 Å.", "r²SCAN": 1882.0, "RPBE": 1790.0}, {"member": "+3", "note": "In r²SCAN it lies 189% above the host's phonon bands. The light atom with the largest share is N (51%), which is nearest to N at 1.12 Å and Al at 1.93 Å.", "r²SCAN": 2143.0, "HSE06": 2337.0, "PBEsol": 2057.0, "RPBE": 2040.0}], "agreement": {"margin": 10.0, "all methods": {"on_each_member's_sign": {"agree": 5, "disagree": 0}, "on_each_pair's_order": {"agree": 10, "disagree": 0}}, "RPBE against r²SCAN": {"on_each_member's_sign": {"agree": 5, "disagree": 0}, "on_each_pair's_order": {"agree": 10, "disagree": 0}, "mean_difference": -54.0, "mean_absolute_difference_as_percent_of_the_mean_size": 3.4, "mean_absolute_difference_in_changes_between_members_as_percent_of_their_mean_size": 8.7}, "HSE06 against r²SCAN": {"on_each_member's_sign": {"agree": 4, "disagree": 0}, "on_each_pair's_order": {"agree": 6, "disagree": 0}, "mean_difference": 96.0, "mean_absolute_difference_as_percent_of_the_mean_size": 6.4, "mean_absolute_difference_in_changes_between_members_as_percent_of_their_mean_size": 12.9}, "PBEsol against r²SCAN": {"on_each_member's_sign": {"agree": 4, "disagree": 0}, "on_each_pair's_order": {"agree": 6, "disagree": 0}, "mean_difference": -29.8, "mean_absolute_difference_as_percent_of_the_mean_size": 2.0, "mean_absolute_difference_in_changes_between_members_as_percent_of_their_mean_size": 7.0}}}]}